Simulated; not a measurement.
{"formula": "FrCm(SeO4)2", "space_group": "P-3", "property": "magnetic ground state among collinear orders", "method": {"name": "r²SCAN", "program": "dft", "known_error": "On compounds of Ce, Yb and the actinides in our tests, it told rightly whether a magnet has a net moment or is an antiferromagnet in 29 of 41, and gave moments to 30 of 43 that have no magnetic order."}, "notes": ["The moments are spins alone, and a site's is that within a sphere whose radius is about 0.4 of its atom's shortest bond.", "The values with spin–orbit coupling rest on a further run, with no atom moved and the spins started along c. All the others leave it out.", "Nearly all the compounds of Cm and Fr from which the hull is built are copies of like elements' compounds, so a missing competing phase is likelier than usual.", "The gap in r²SCAN is typically 20 to 30% too narrow, by our tests.", "With spin–orbit coupling a gap in r²SCAN is usually too narrow, so it needn't be nearer the real one than the gap without.", "The nearest spins form triangles, whose three spins can't all be opposed. So a non-collinear order, which this search leaves out, may be lower."], "caution": "Some of these results are doubtful; see the notes after them.", "values": {"magnetic_order": "antiferromagnetic", "kind_of_order_is_decided_in_this_method": true, "net_moment_μB_per_formula_unit": 0.0, "site_moments_μB": {"Cm": [6.41, -6.41]}, "with_spin_orbit": {"sizes_of_spin_moments_μB": {"Cm": 6.23}}, "without_it_on_the_same_k_points": {"sizes_of_spin_moments_μB": {"Cm": 6.41}}, "list_of_orders": [{"order": "the ground state's order (spins opposed in 2/3 of the Cm–Cm pairs at 5.55 Å and none at 9.21 Å)", "energy_meV_per_magnetic_atom": -0.5}, {"order": "spins opposed in 2/3 of the Cm–Cm pairs at 5.55 Å and all at 9.21 Å", "energy_meV_per_magnetic_atom": -0.5}, {"order": "spins opposed in none of the Cm–Cm pairs at 5.55 Å and all at 9.21 Å", "energy_meV_per_magnetic_atom": 0.0}, {"order": "parallel spins", "energy_meV_per_magnetic_atom": 0}]}, "structure": {"cell": {"a": 5.55, "c": 9.208}, "sites": [["Fr", "1a", 0, 0, 0], ["Cm", "1b", 0, 0, 0.5], ["Se", "2d", "1/3", "2/3", 0.281], ["O", "2d", "1/3", "2/3", 0.1054], ["O", "6g", 0.0841, 0.3656, 0.3444]], "relaxed_in": "r²SCAN", "starting_structure": "a guess, made by putting other elements into another crystal's structure, with its cell estimated from like compounds, by learned potentials and a fit to DFT's volumes"}, "ground_state": {"method": "r²SCAN", "program": "dft", "energy_above_hull_meV_per_atom": 0}, "notes_on_the_results": {"notes": ["By their coarse meshes of k-points, the list's energies can be several meV off.", "The lowest orders that were compared lie within 1 meV per magnetic atom of each other, so in this method the crystal would order only below about 10 K, if at all, unless other pairs of spins couple more strongly.", "Spins are opposed in 2/3 of the Cm–Cm pairs at 5.55 Å. The spins form alternating (100) layers, 4.8 Å apart.", "This is the lowest state found from four collinear starts. The list's distances and energies, per Cm, are from rougher runs with fewer k-points, on the structure relaxed from parallel spins. With the full k-points, and relaxed only where that promised a gain, this state lies 0.5 meV per Cm below parallel spins. Relaxing this order promised next to no gain, so its structure is the one to which the parallel start relaxed."]}}